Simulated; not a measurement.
{"material": "Immm LiC(011) on P2₁3 RuGe(100)", "family": "junctions of semiconductors and insulators", "design": {"substrate": "RuGe", "film": "LiC", "fit": 1}, "method": "One abrupt interface between two stoichiometric slabs in vacuum, at 0 K, with the film strained to the substrate. Indices are on the axes of each space group's standard setting. Each crystal was relaxed beforehand in r²SCAN+rVV10 in VASP. The learned potential PET-MAD ranked its faces and endings, and with D3 chose the arrangement, and but for magnetic metals and some other magnets set the film's thinning and inner displacements and each slab's far face, which DFT holds as they are. r²SCAN+rVV10 in our DFT code (PAW, 480 eV, dipole correction) relaxed up to 6 Å on each side of the interface, and the same atoms of each slab alone, for up to three pairs of endings. The values are those of the pair with the highest work of separation less the cost of its two cuts, which is the potential's less what the bare slabs gain in DFT. Band edges are those of the unstrained bulk crystals in HSE06, plus any spin–orbit shift from r²SCAN in VASP, lined up by the atoms' potentials in each slab's middle, and followed to the interface along any field there.", "check_against_measurements": {"summary": "The valence offsets were compared with published measurements on 103 pairs, whatever face was measured, and the conduction offsets on 40, many of them derived from measured gaps. They were 0.91 and 0.93 eV off (root mean square). Half of the valence offsets were within 0.38 eV, but 19 missed by over 1 eV, and the worst by 3.9 eV. Sorted afterwards, those with a face that is said to be made neutral by a partly filled plane, or with a warning of a field, did no better than predicting no change, and those with a gap of over 6 eV were about 1.2 eV off. The work and the dipole are unchecked. About a fifth of the library was added after this comparison: most of its magnets, ordered alloys and semimetals, every crystal of over 24 atoms, and those with Pr, Nd or a noble gas.", "properties": {"valence offset": {"bar": "missed, with a mean error in a change of 0.92 eV, against a bar of 0.35 and 1.76 for predicting no change", "least_change_taken_as_resolved": "0.95 eV"}, "conduction offset": {"bar": "missed, with a mean error in a change of 0.70 eV, against a bar of 0.35 and 1.42 for predicting no change", "least_change_taken_as_resolved": "0.95 eV"}}}, "known_limit": "Our DFT code often warns that a k-mesh, which is shifted off Γ, lacks the crystal's symmetry. For 107 bulk crystals with that warning, the HSE06 gaps were within 0.1 eV of VASP's. Its effect on the slabs is untested.", "warnings": ["Nothing tests how far the two crystals would react in time, or whether this interface could be grown. Other faces, endings or oxygen contents can give very different values."], "caution": "Some of these results are doubtful; see the notes after them.", "substrate": {"formula": "RuGe", "space_group": "P2_13", "lattice_lengths_A": [4.843, 4.843, 4.843], "face": "(100)", "cells_in_the_ending": 1, "outer_planes_before_relaxing": "RuGe, RuGe at 1.1 Å, RuGe at 2.5 Å", "on_the_relaxed_bare_face": "each element's outermost atom lies at a depth of 0.0 Å for Ge and 0.1 Å for Ru", "hse06_gap_eV": 0.55, "r2scan_rvv10_gap_without_spin_orbit_coupling_eV": 0.19, "spin_orbit_coupling_included": true, "bare_ionisation_energy_eV": 4.89, "bare_electron_affinity_eV": 4.34}, "film": {"formula": "LiC", "space_group": "Immm", "lattice_lengths_A": [3.582, 4.812, 5.329], "face": "(011)", "cells_in_the_ending": 1, "outer_planes_before_relaxing": "Li, C at 0.5 Å, C at 1.4 Å, Li at 1.9 Å", "on_the_relaxed_bare_face": "each element's outermost atom lies at a depth of 0.0 Å for Li and 0.4 Å for C", "note": "The lattice lengths are the unstrained crystal's, and the bare levels the strained film's.", "hse06_gap_eV": 4.64, "r2scan_rvv10_gap_without_spin_orbit_coupling_eV": 3.68, "spin_orbit_coupling_included": false, "bare_ionisation_energy_eV": 5.95, "bare_electron_affinity_eV": 1.31}, "fit": "4 cells of LiC(011) on 2 of RuGe(100), with [01-1] along [011], in 46.9 Å² and 176 atoms; the film is strained by −4.4% and −4.6% in the plane and +4.0% along its normal", "values": {"valence_offset_eV": -2.96, "conduction_offset_eV": 1.14, "work_of_separation_J_per_m2": 1.85, "shortest_distance_across_A": 1.96, "interface_dipole_eV": -1.89, "alignment": "straddling (type I), with the lower conduction edge in RuGe and the higher valence edge in RuGe"}, "standard_errors": {}, "definitions": {"valence_offset_eV": "The film's valence edge less the substrate's.", "conduction_offset_eV": "The film's conduction edge less the substrate's.", "work_of_separation_J_per_m2": "The energy to part the interface into two relaxed slabs, with the film still strained.", "shortest_distance_across_A": "The shortest distance between an atom of the substrate and one of the film.", "interface_dipole_eV": "How far joining raises the film's levels against the substrate's, from where a common vacuum level puts them."}, "search": ["the learned potential PET-MAD, with D3's dispersion, relaxed 64 placings, and has a work of separation of 2.11 J/m² for this one", "RuGe ends, before relaxing and in one cell of its face, in RuGe, RuGe at 1.1 Å, RuGe at 2.5 Å", "LiC ends, before relaxing and in one cell of its face, in Li, C at 0.5 Å, C at 1.4 Å, Li at 1.9 Å"], "other_endings": [], "bonding": "shortest distance across 1.96 Å (C–Ru, the film's atom first); contacts within 1.17 times their covalent radii and 0.7 Å of both atoms' shortest: C–Ru 6.4 per nm² at 1.96–2.04 Å, Li–Ru 4.3 per nm² at 2.46–2.76 Å, Li–Ge 6.4 per nm² at 2.56–2.75 Å", "structure": {"cell_A": [[4.843, 4.843, 0.0], [-4.843, 4.843, 0.0], [0.0, 0.0, 60.48]], "symbols": "Ru Ge Ge Ru Ru Ge Ge Ru Ru Ge Ge Ru Ru Ge Ge Ru Ru Ge Ge Ru Ru Ge Ge Ru Ru Ge Ge Ru Ru Ge Ge Ru Ru Ge Ge Ru Ru Ge Ge Ru Ru Ge Ge Ru Ru Ge Ge Ru Ru Ge Ge Ru Ru Ge Ge Ru Ru Ge Ge Ru Ru Ge Ge Ru Ru Ge Ge Ru Ru Ge Ge Ru Ru Ge Ge Ru Ru Ge Ge Ru Li C C Li Li C C Li Li C C Li Li C C Li Li C C Li Li C C Li Li C C Li Li C C Li Li C C Li Li C C Li Li C C Li Li C C Li Li C C Li Li C C Li Li C C Li Li C C Li Li C C Li Li C C Li Li C C Li Li C C Li Li C C Li Li C C Li Li C C Li Li C C Li", "substrate_atoms": 80, "positions_from_the_learned_potential_A": [[-3.27, 5.58, 7.88], [0.85, 3.15, 7.78], [-0.85, 5.59, 8.5], [-1.67, 7.95, 8.76], [0.63, 4.19, 10.08], [1.65, 1.68, 10.17], [3.21, 4.06, 11.03], [-0.61, 6.65, 11.19], [-3.04, 5.48, 12.42], [0.79, 3.21, 12.6], [-0.79, 5.63, 13.44], [3.04, 3.04, 13.61], [0.62, 4.22, 14.85], [1.63, 1.63, 15.03], [3.21, 4.05, 15.86], [-0.62, 6.64, 16.03], [-3.04, 5.46, 17.28], [0.79, 3.21, 17.45], [-0.79, 5.63, 18.28], [3.04, 3.04, 18.46], [0.62, 4.22, 19.7], [1.63, 1.63, 19.87], [3.21, 4.05, 20.71], [-0.62, 6.64, 20.88], [-3.04, 5.46, 22.12], [0.79, 3.21, 22.29], [-0.79, 5.63, 23.13], [3.04, 3.04, 23.3], [0.62, 4.22, 24.54], [1.63, 1.63, 24.71], [3.21, 4.06, 25.55], [-0.62, 6.64, 25.72], [-3.01, 5.44, 26.96], [0.78, 3.18, 27.13], [-0.73, 5.64, 27.97], [-1.8, 7.88, 28.08], [0.73, 4.21, 29.37], [1.6, 1.73, 29.71], [3.16, 4.2, 30.3], [-0.78, 6.7, 30.54], [1.58, 5.58, 7.88], [0.85, 7.99, 7.78], [3.99, 5.59, 8.5], [-1.67, 3.1, 8.76], [0.63, 9.04, 10.08], [1.65, 6.52, 10.17], [-1.63, 4.06, 11.03], [-0.61, 1.8, 11.19], [1.81, 5.48, 12.42], [0.79, 8.06, 12.6], [-0.79, 0.79, 13.44], [-1.8, 3.04, 13.61], [0.62, 9.06, 14.85], [1.63, 6.47, 15.03], [-1.63, 4.05, 15.86], [-0.62, 1.8, 16.03], [1.8, 5.46, 17.28], [0.79, 8.06, 17.45], [-0.79, 0.79, 18.28], [-1.8, 3.04, 18.46], [0.62, 9.06, 19.7], [1.63, 6.47, 19.87], [-1.63, 4.05, 20.71], [-0.62, 1.8, 20.88], [1.8, 5.46, 22.12], [0.79, 8.06, 22.29], [-0.79, 0.79, 23.13], [-1.8, 3.04, 23.3], [0.62, 9.06, 24.54], [1.63, 6.47, 24.71], [-1.63, 4.05, 25.55], [-0.63, 1.79, 25.73], [1.8, 5.44, 26.96], [0.78, 8.05, 27.15], [-0.78, 0.78, 27.99], [-1.83, 2.99, 28.15], [-4.16, 4.28, 29.39], [1.59, 6.55, 29.73], [-1.62, 4.29, 30.21], [-0.77, 1.77, 30.79], [-0.03, 2.57, 52.7], [3.36, 5.96, 52.27], [-0.83, 4.2, 51.3], [-2.3, 2.72, 50.79], [-0.99, 4.05, 49.11], [-2.46, 2.57, 48.59], [0.65, 3.26, 47.59], [-0.84, 1.74, 47.1], [0.47, 3.04, 45.41], [-1.02, 1.52, 44.92], [3.31, 5.93, 43.87], [-1.81, 3.2, 43.38], [-0.5, 4.5, 41.69], [-1.98, 2.98, 41.21], [-2.49, 2.54, 40.16], [-0.35, 2.23, 39.67], [2.17, 7.17, 37.98], [-0.53, 2.02, 37.49], [-0.94, 1.64, 36.39], [-1.37, 3.69, 35.92], [-1.04, 1.56, 34.32], [-1.59, 3.5, 33.44], [-1.44, 2.92, 32.33], [0.74, 3.29, 31.97], [3.6, 3.78, 52.7], [2.15, 2.33, 52.27], [2.81, 5.41, 51.3], [1.33, 3.93, 50.79], [2.64, 5.26, 49.11], [1.17, 3.78, 48.59], [4.28, 4.47, 47.59], [2.79, 2.95, 47.1], [4.1, 4.25, 45.41], [2.61, 2.73, 44.92], [2.1, 2.3, 43.87], [1.82, 4.41, 43.38], [3.13, 5.71, 41.69], [1.65, 4.19, 41.21], [1.14, 3.75, 40.16], [3.28, 3.44, 39.67], [0.96, 3.54, 37.98], [3.11, 3.23, 37.49], [2.58, 2.68, 36.5], [2.41, 4.96, 36.14], [2.47, 2.58, 34.32], [2.4, 4.94, 34.08], [1.78, 4.27, 33.24], [4.02, 4.18, 32.75], [-2.46, 4.99, 52.7], [0.94, 8.39, 52.27], [1.6, 1.78, 51.3], [0.12, 0.3, 50.79], [1.43, 1.62, 49.11], [-0.04, 0.15, 48.59], [-1.78, 5.68, 47.59], [-3.27, 4.16, 47.1], [-1.96, 5.46, 45.41], [-3.44, 3.94, 44.92], [0.89, 8.35, 43.87], [0.61, 0.78, 43.38], [1.92, 2.08, 41.69], [0.44, 0.56, 41.21], [-0.07, 0.12, 40.16], [-2.77, 4.65, 39.67], [4.59, 4.75, 37.98], [-2.95, 4.44, 37.49], [-3.47, 3.92, 36.48], [1.11, 1.18, 35.9], [-3.55, 3.79, 34.31], [0.86, 0.95, 33.48], [0.29, 1.16, 32.38], [-2.17, 5.38, 32.51], [1.18, 6.2, 52.7], [-0.27, 4.75, 52.27], [0.38, 7.83, 51.3], [-1.09, 6.35, 50.79], [0.22, 7.68, 49.11], [-1.25, 6.2, 48.59], [1.86, 6.89, 47.59], [0.37, 5.37, 47.1], [1.68, 6.68, 45.41], [0.19, 5.16, 44.92], [-0.32, 4.72, 43.87], [-0.6, 6.83, 43.38], [0.71, 8.13, 41.69], [-0.77, 6.61, 41.21], [-1.28, 6.17, 40.16], [0.86, 5.87, 39.67], [-1.46, 5.96, 37.98], [0.69, 5.65, 37.49], [0.14, 5.13, 36.5], [-0.12, 7.26, 35.91], [0.05, 5.0, 34.3], [-0.26, 7.08, 33.69], [-0.48, 6.85, 32.47], [1.65, 6.34, 32.47]], "relaxed_positions_A": [[-3.27, 5.58, 7.88], [0.85, 3.15, 7.78], [-0.85, 5.59, 8.5], [-1.67, 7.95, 8.76], [0.63, 4.19, 10.08], [1.65, 1.68, 10.17], [3.21, 4.06, 11.03], [-0.61, 6.65, 11.19], [-3.04, 5.48, 12.42], [0.79, 3.21, 12.6], [-0.79, 5.63, 13.44], [3.04, 3.04, 13.61], [0.62, 4.22, 14.85], [1.63, 1.63, 15.03], [3.21, 4.05, 15.86], [-0.62, 6.64, 16.03], [-3.04, 5.46, 17.28], [0.79, 3.21, 17.45], [-0.79, 5.63, 18.28], [3.04, 3.04, 18.46], [0.62, 4.22, 19.7], [1.63, 1.63, 19.87], [3.21, 4.05, 20.71], [-0.62, 6.64, 20.88], [-3.04, 5.46, 22.12], [0.79, 3.21, 22.29], [-0.79, 5.63, 23.13], [3.04, 3.04, 23.3], [0.62, 4.22, 24.54], [1.63, 1.63, 24.71], [3.22, 4.06, 25.55], [-0.61, 6.65, 25.69], [-3.02, 5.45, 26.95], [0.78, 3.2, 27.12], [-0.75, 5.64, 27.96], [-1.79, 7.9, 28.04], [0.72, 4.19, 29.35], [1.61, 1.74, 29.67], [3.16, 4.18, 30.28], [-0.79, 6.71, 30.55], [1.58, 5.58, 7.88], [0.85, 7.99, 7.78], [3.99, 5.59, 8.5], [-1.67, 3.1, 8.76], [0.63, 9.04, 10.08], [1.65, 6.52, 10.17], [-1.63, 4.06, 11.03], [-0.61, 1.8, 11.19], [1.81, 5.48, 12.42], [0.79, 8.06, 12.6], [-0.79, 0.79, 13.44], [-1.8, 3.04, 13.61], [0.62, 9.06, 14.85], [1.63, 6.47, 15.03], [-1.63, 4.05, 15.86], [-0.62, 1.8, 16.03], [1.8, 5.46, 17.28], [0.79, 8.06, 17.45], [-0.79, 0.79, 18.28], [-1.8, 3.04, 18.46], [0.62, 9.06, 19.7], [1.63, 6.47, 19.87], [-1.63, 4.05, 20.71], [-0.62, 1.8, 20.88], [1.8, 5.46, 22.12], [0.79, 8.06, 22.29], [-0.79, 0.79, 23.13], [-1.8, 3.04, 23.3], [0.62, 9.06, 24.54], [1.63, 6.47, 24.71], [-1.63, 4.05, 25.55], [-0.63, 1.8, 25.73], [1.79, 5.46, 26.94], [0.77, 8.06, 27.16], [-0.78, 0.77, 27.99], [-1.83, 2.99, 28.16], [-4.12, 4.28, 29.41], [1.57, 6.52, 29.7], [-1.62, 4.28, 30.24], [-0.78, 1.78, 30.78], [-0.05, 2.57, 52.72], [3.35, 5.96, 52.29], [-0.84, 4.2, 51.32], [-2.31, 2.72, 50.8], [-1.0, 4.05, 49.12], [-2.48, 2.57, 48.61], [0.63, 3.26, 47.6], [-0.86, 1.74, 47.11], [0.45, 3.04, 45.42], [-1.03, 1.52, 44.94], [3.3, 5.93, 43.89], [-1.82, 3.2, 43.4], [-0.51, 4.5, 41.71], [-2.0, 2.98, 41.22], [-2.51, 2.54, 40.17], [-0.37, 2.23, 39.68], [2.15, 7.17, 37.99], [-0.54, 2.02, 37.51], [-0.95, 1.66, 36.39], [-1.37, 3.71, 35.91], [-1.07, 1.57, 34.32], [-1.61, 3.49, 33.44], [-1.47, 2.95, 32.3], [0.72, 3.32, 31.97], [3.58, 3.78, 52.72], [2.14, 2.33, 52.29], [2.79, 5.41, 51.32], [1.32, 3.93, 50.8], [2.63, 5.26, 49.12], [1.15, 3.78, 48.61], [4.26, 4.47, 47.6], [2.77, 2.95, 47.11], [4.08, 4.25, 45.42], [2.6, 2.73, 44.94], [2.09, 2.3, 43.89], [1.81, 4.41, 43.4], [3.12, 5.71, 41.71], [1.63, 4.19, 41.22], [1.12, 3.75, 40.17], [3.26, 3.44, 39.68], [0.94, 3.54, 37.99], [3.09, 3.23, 37.51], [2.56, 2.69, 36.51], [2.41, 4.97, 36.15], [2.44, 2.61, 34.31], [2.38, 4.92, 34.11], [1.8, 4.34, 33.18], [4.01, 4.18, 32.69], [-2.47, 4.99, 52.72], [0.93, 8.39, 52.29], [1.58, 1.78, 51.32], [0.11, 0.3, 50.8], [1.42, 1.62, 49.12], [-0.06, 0.15, 48.61], [-1.79, 5.68, 47.6], [-3.28, 4.16, 47.11], [-1.97, 5.47, 45.42], [-3.46, 3.94, 44.94], [0.88, 8.35, 43.89], [0.6, 0.78, 43.4], [1.91, 2.08, 41.71], [0.42, 0.56, 41.22], [-0.09, 0.12, 40.17], [-2.79, 4.65, 39.68], [4.57, 4.75, 37.99], [-2.96, 4.44, 37.51], [-3.49, 3.92, 36.5], [1.11, 1.19, 35.9], [-3.57, 3.8, 34.3], [0.84, 0.98, 33.5], [0.28, 1.18, 32.38], [-2.19, 5.38, 32.54], [1.16, 6.2, 52.72], [-0.28, 4.75, 52.29], [0.37, 7.83, 51.32], [-1.1, 6.35, 50.8], [0.21, 7.68, 49.12], [-1.27, 6.2, 48.61], [1.84, 6.89, 47.6], [0.35, 5.37, 47.11], [1.66, 6.68, 45.42], [0.18, 5.16, 44.94], [-0.33, 4.72, 43.89], [-0.61, 6.83, 43.4], [0.7, 8.13, 41.71], [-0.79, 6.61, 41.22], [-1.3, 6.17, 40.17], [0.84, 5.87, 39.68], [-1.48, 5.96, 37.99], [0.67, 5.65, 37.51], [0.13, 5.13, 36.51], [-0.13, 7.27, 35.91], [0.06, 5.01, 34.28], [-0.29, 7.09, 33.72], [-0.51, 6.86, 32.49], [1.61, 6.4, 32.45]], "largest_force_eV_per_A": 0.04}, "notes_on_the_results": {"warnings": ["Alone, the slab of RuGe has states deep in its gap, as a face that isn't fully reconstructed does. Its bare levels, the dipole and the work may therefore be far from a real surface's, and so may the line-up where the crystals hardly bond.", "The joined cell has next to no gap in r²SCAN, so the offsets depend on how the states there are filled."]}, "run_times": ["structure search with the learned potential PET-MAD and D3 (176 atoms): 579 s on 16 vCPUs (AMD EPYC).", "r²SCAN+rVV10 potentials and edges of a bulk crystal in our DFT code, 2 runs (4 to 8 atoms): 5 to 8 s each on 16 vCPUs (AMD EPYC).", "HSE06 band edges of a bulk crystal in our DFT code, 2 runs (4 to 8 atoms): 4 to 30 s each on 16 vCPUs (AMD EPYC, Intel Xeon).", "r²SCAN+rVV10 relaxation of a slab in our DFT code, 3 runs (80 to 176 atoms): 26 to 249 s each on 16 vCPUs (AMD EPYC, Intel Xeon).", "r²SCAN+rVV10 single point of a slab in our DFT code, 3 runs (80 to 176 atoms): 35 to 239 s each on 16 vCPUs (AMD EPYC, Intel Xeon)."]}